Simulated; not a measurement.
{"formula": "TaSbO4", "space_group": "Pna2_1", "property": "orbital make-up of the electronic states", "method": {"name": "r²SCAN, with Löwdin's projections of the states", "program": "our DFT code", "known_error": "In our tests on 61 crystals, our DFT code and VASP agreed within 0.05 eV on a centre and 1 point on a share nine times in ten, but another choice of orbitals often changes a share by 10 to 60% of itself, and typically moves a centre by 0.1 eV, or by 0.3 for an early metal's d and 0.7 for a metal's p."}, "notes": ["Our DFT code projects the states on free atoms' orbitals, made orthogonal by Löwdin's method, and our own script averages over energy, so counts and shares are approximate.", "A shell's centre is the mean energy of the middle 80% of its filled states, over all its element's atoms, and its marks are the means around their 10% and 90% points. Its count includes its share of the bonds, so a formally empty shell has one too.", "What a shell has below the lowest energy that is counted, as in the 2s bands of N, O and F, is left out, so its count can be short.", "Energies are from the valence-band top, and states are counted down to −12 eV, or −17 for Sb 5s. A shell may have gaps between its marks, so its centre is a mean and needn't be a level. Weight in a distant band can pull a mark far out, and the centre too.", "The shares of the highest filled and the lowest empty state are means over any states that are degenerate with them. Those within 0.3 eV can differ, since a flatter band nearby can outweigh that state.", "The rest of the states lies in shells that aren't named, such as most elements' outer s, or in no orbital, as between the atoms. Most metals' empty p shells aren't projected on, so their neighbours' counts and shares take in part of that weight.", "These states are calculated without spin–orbit coupling, which would split Sb 5p and Ta 5d.", "The remaining notes are on the crystal's structure and ground state.", "In a wide-gap oxide of Ti, V, Nb, Ta, Mo or W, the gap in r²SCAN is typically 0 to 15% below the measured edge of absorption, by our tests."], "values": {"filled_shells": {"Ta 5d": {"electrons_per_atom": 2.3, "centre_eV": -4.05, "lower_mark_eV": -5.8, "upper_mark_eV": -1.9}, "Sb 5s": {"electrons_per_atom": 1.6, "centre_eV": -5.83, "lower_mark_eV": -9.2, "upper_mark_eV": -0.4}, "Sb 5p": {"electrons_per_atom": 1.4, "centre_eV": -3.68, "lower_mark_eV": -5.8, "upper_mark_eV": -0.6}, "O 2p": {"electrons_per_atom": 4.9, "centre_eV": -2.98, "lower_mark_eV": -5.8, "upper_mark_eV": -0.9}}, "shares_within_0.3_eV_of_the_valence_band_top_percent": {"O 2p": 61, "Sb 5s": 21, "Sb 5p": 14, "Ta 5d": 2, "the rest": 2}, "shares_within_0.3_eV_of_the_conduction_band_bottom_percent": {"Ta 5d": 67, "Sb 5p": 19, "O 2p": 9, "Sb 5s": 1, "the rest": 5}, "shares_of_the_highest_filled_state_percent": {"O 2p": 62, "Sb 5s": 21, "Sb 5p": 14, "Ta 5d": 2, "the rest": 2}, "shares_of_the_lowest_empty_state_percent": {"Ta 5d": 82, "Sb 5p": 9, "O 2p": 6, "the rest": 3}}, "structure": {"cell": {"a": 5.545, "b": 4.931, "c": 11.899}, "sites": [["Ta", "4a", 0.121, 0.0092, 0], ["Sb", "4a", 0.0324, 0.4514, 0.252], ["O", "4a", 0.0794, 0.7084, 0.4395], ["O", "4a", 0.1331, 0.2232, 0.5404], ["O", "4a", 0.1511, 0.8357, 0.8378], ["O", "4a", 0.174, 0.1658, 0.1486]], "relaxed_in": "r²SCAN", "starting_structure": "a guess, made by putting other elements into another crystal's structure, and relaxing or resizing it with learned potentials"}, "ground_state": {"method": "r²SCAN", "program": "our DFT code", "energy_above_hull_meV_per_atom": 0, "magnetic_order": "none"}, "run_times": {"this_property": ["Our DFT code, r²SCAN single point with density of states (24 atoms, 75 k-points, 550-point k-mesh for the density of states): 55 s on 16 vCPUs (AMD EPYC)."]}}